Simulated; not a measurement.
{"formula": "La4CuTe3", "space_group": "Cmmm", "property": "orbital make-up of the electronic states", "method": {"name": "r²SCAN+rVV10, with Löwdin's projections of the states", "program": "our DFT code", "known_error": "In our tests on 61 crystals, our DFT code and VASP agreed within 0.05 eV on a centre and 1 point on a share nine times in ten, but another choice of orbitals often changes a share by 10 to 60% of itself, and typically moves a centre by 0.1 eV, or by 0.3 for an early metal's d and 0.7 for a metal's p."}, "notes": ["Our DFT code projects the states on free atoms' orbitals, made orthogonal by Löwdin's method, and our own script averages over energy, so counts and shares are approximate.", "A shell's centre is the mean energy of the middle 80% of its filled states, over all its element's atoms, and its marks are the means around their 10% and 90% points. Its count includes its share of the bonds, so a formally empty shell has one too.", "Energies are from the Fermi level, and states are counted down to −12 eV, or −17 for La 5d, Te 5s and Te 5p. A shell may have gaps between its marks, so its centre is a mean and needn't be a level. Weight in a distant band can pull a mark far out, and the centre too.", "Densities of states are of both spins, and are converged to about 5%, except beside narrow peaks and in dips. Those at the Fermi level are averaged over about 0.1 eV, so beside a steep edge they take in its tail.", "The rest of the states lies in shells that aren't named, such as most elements' outer s, or in no orbital, as between the atoms. Most metals' empty p shells aren't projected on, so their neighbours' counts and shares take in part of that weight.", "The d shell of La is wide enough to take in part of the neighbours' states, so its weight in the filled states and at the Fermi level can be too high.", "The f shell of La is empty in the free atom, so its count is mixed in from other states, and its weight in the filled states and at the Fermi level depends much on the projection.", "These states are calculated without spin–orbit coupling, which would split Te 5p."], "caution": "The crystal's structure or ground state is in some doubt; see the notes after the results.", "structure": {"cell": {"a": 9.204, "b": 12.812, "c": 4.405}, "sites": [["La", "4g", 0.2711, 0, 0], ["La", "4j", 0, 0.2566, 0.5], ["Cu", "2c", 0.5, 0, 0.5], ["Te", "2d", 0, 0, 0.5], ["Te", "4e", 0.25, 0.25, 0]], "relaxed_in": "r²SCAN+rVV10", "starting_structure": "a guess, made by putting other elements into a known structure and scaling its cell"}, "values": {"filled_shells": {"La 5d": {"electrons_per_atom": 2.2, "centre_eV": -2.32, "lower_mark_eV": null, "upper_mark_eV": -0.2}, "La 4f": {"electrons_per_atom": 0.2, "centre_eV": -2.15, "lower_mark_eV": -4.1, "upper_mark_eV": -0.2}, "Cu 3d": {"electrons_per_atom": 9.7, "centre_eV": -3.01, "lower_mark_eV": -3.3, "upper_mark_eV": -2.8}, "Te 5s": {"electrons_per_atom": 1.6, "centre_eV": -11.92, "lower_mark_eV": -12.2, "upper_mark_eV": -11.7}, "Te 5p": {"electrons_per_atom": 4.3, "centre_eV": -3.68, "lower_mark_eV": -4.6, "upper_mark_eV": -2.8}}, "states_at_the_fermi_level_per_eV_per_atom": 0.63, "mean_states_per_eV_per_atom_in_ranges_from_the_fermi_level": {"−1.5 to 0 eV": 0.42, "−0.3 to 0 eV": 0.76, "0 to 0.3 eV": 0.64, "0 to 1.5 eV": 1.08}, "shares_at_the_fermi_level_percent": {"La 5d": 72, "La 4f": 8, "Te 5p": 4, "Cu 3d": 1, "the rest": 14}, "states_at_the_fermi_level_per_eV_per_atom_of_its_element": {"La 5d": 0.91, "La 4f": 0.1, "Cu 3d": 0.062, "Te 5s": 0.005, "Te 5p": 0.075}}, "ground_state": {"method": "r²SCAN+rVV10", "program": "our DFT code", "energy_above_hull_meV_per_atom": 53, "magnetic_order": "ferromagnetic", "kind_of_order_is_decided_in_this_method": false}, "notes_on_the_results": {"notes": ["Part of La 5d lies far down, among the s bands, which pull its lower mark down to −6.7 eV, so that isn't given as a value.", "Within 1.5 eV of the Fermi level the density of states, per eV and atom and averaged over about 0.1 eV, is highest (3.64) at the upper end of that range. Unaveraged, it is under 0.002, as in a gap or a very light band, from about −2.22 to −1.07 eV.", "The remaining notes are on the crystal's structure and ground state.", "The magnetic order is undecided, since the lowest states are too close to rank with confidence. DFT often gives a metal weak moments that the real one lacks, so this one's may not be real."]}, "run_times": {"this_property": ["Our DFT code, r²SCAN+rVV10 single point with density of states, 2 runs (8 atoms, 1,215-point k-mesh for the density of states, spin-polarised): 96 s (200 k-points) and 1.9 min (588 k-points) on 16 vCPUs (AMD EPYC)."]}}